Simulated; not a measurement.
{"series": "Adsorption of SiH(NMe2)3 on monoclinic HfO₂(001)", "what_changes": "how the surface is ended", "about": "These values are gathered from the members' own records, and the series may have further members that aren't given here. A pair of members is compared in the methods that have both. The methods disagree on it if two put it in opposite orders, each by more than any stated margin, and it's otherwise too close to tell if one is within that margin. Signs are counted likewise. A percentage is null where the mean size is within the margin. Agreement between methods doesn't show that they're right.", "quantities": [{"quantity": "adsorption energy, in eV", "methods_and_checks": ["Plane-wave PAW DFT, with one adsorbate in a periodic slab's cell. A learned potential proposed the poses, r²SCAN+rVV10 relaxed the best, and the other functionals took its lowest structure, which they relaxed again on metals and left as it was elsewhere, so another form may be lower in them. Each value is for the lowest structure found in which the adsorbate stays whole, counted from the clean slab and the free adsorbate, and is negative for binding. A member that reacted in every start, or in effect in its lowest structure, is missing. Reactions weren't searched for and no barrier was calculated, so a member with no remark on a lower product may be only metastable too. Members can also differ in their cell, as each one's coverage shows, and unlike surfaces in their slab's thickness and in how fully they're ended."], "members": [{"member": "bare monoclinic HfO₂(001)", "note": "0.9 per nm²; N bonded to the surface's Hf at 2.19 Å, with 1 Hf–O bond of the slab opened; counted from a metastable form of the clean slab; the search also met a lower product of a reaction, at -3.47 eV in r²SCAN+rVV10; its class is unchecked against measurements", "r²SCAN+rVV10": -2.54, "rev-vdW-DF2": -2.04, "RPBE-D3": -1.93, "HSE06-D3": -2.61, "ωB97M-V": -2.71}, {"member": "fluorinated monoclinic HfO₂(001), with 7.6 bridging F per nm²", "note": "0.9 per nm²; N bonded to the surface's Hf at 2.23 Å, with 2 Si–N bonds much stretched; counted from a metastable form of the clean slab; its class is unchecked against measurements; its own record has a doubt", "r²SCAN+rVV10": -1.79, "rev-vdW-DF2": -1.34, "RPBE-D3": -1.22, "HSE06-D3": -1.79, "ωB97M-V": -1.98}, {"member": "aminated monoclinic HfO₂(001), with 3.8 bridging NH₂ and 3.8 bridging OH per nm²", "note": "0.9 per nm²; H partly bonded to the surface's Hf at 2.45 Å; counted from a metastable form of the clean slab; its class is unchecked against measurements", "r²SCAN+rVV10": -0.9, "rev-vdW-DF2": -0.7, "RPBE-D3": -0.88, "HSE06-D3": -1.05, "ωB97M-V": -1.0}, {"member": "hydroxylated monoclinic HfO₂(001), with 7.6 bridging OH per nm²", "note": "0.9 per nm²; H bonded to the surface's Hf at 2.31 Å, hydrogen-bonded; its class is unchecked against measurements", "r²SCAN+rVV10": -1.11, "rev-vdW-DF2": -0.92, "RPBE-D3": -0.98, "HSE06-D3": -1.22, "ωB97M-V": -1.16}], "agreement": {"margin": 0.05, "all methods": {"on_each_member's_sign": {"agree": 4, "disagree": 0}, "on_each_pair's_order": {"agree": 6, "disagree": 0}}, "rev-vdW-DF2 against r²SCAN+rVV10": {"on_each_member's_sign": {"agree": 4, "disagree": 0}, "on_each_pair's_order": {"agree": 6, "disagree": 0}, "mean_difference": 0.335, "mean_absolute_difference_as_percent_of_the_mean_size": 21.1, "mean_absolute_difference_in_changes_between_members_as_percent_of_their_mean_size": 21.1}, "RPBE-D3 against r²SCAN+rVV10": {"on_each_member's_sign": {"agree": 4, "disagree": 0}, "on_each_pair's_order": {"agree": 6, "disagree": 0}, "mean_difference": 0.333, "mean_absolute_difference_as_percent_of_the_mean_size": 21.0, "mean_absolute_difference_in_changes_between_members_as_percent_of_their_mean_size": 39.5}, "HSE06-D3 against r²SCAN+rVV10": {"on_each_member's_sign": {"agree": 4, "disagree": 0}, "on_each_pair's_order": {"agree": 6, "disagree": 0}, "mean_difference": -0.0825, "mean_absolute_difference_as_percent_of_the_mean_size": 5.2, "mean_absolute_difference_in_changes_between_members_as_percent_of_their_mean_size": 8.8}, "ωB97M-V against r²SCAN+rVV10": {"on_each_member's_sign": {"agree": 4, "disagree": 0}, "on_each_pair's_order": {"agree": 6, "disagree": 0}, "mean_difference": -0.127, "mean_absolute_difference_as_percent_of_the_mean_size": 8.0, "mean_absolute_difference_in_changes_between_members_as_percent_of_their_mean_size": 8.8}}}]}